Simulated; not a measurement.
{"formula": "Na4Ca2TiP4", "space_group": "Cc", "property": "effective masses", "method": {"name": "r²SCAN without spin–orbit coupling or phonons, as the bare bands' conductivity masses, averaged over each edge's carriers at 300 K", "program": "The DFT code and BoltzTraP2 26.3.1", "known_error": "In our tests against HSE06 with spin–orbit coupling, r²SCAN's mean masses were 8% off for the electrons of 12 semiconductors and 13% off for the holes of nine, which were mostly too light."}, "notes": ["A carrier's mass is the harmonic mean over directions.", "The distance to the next band is the least at one k-point, among the states within 0.1 eV of the edge.", "Coordinates of k are in the reciprocal axes of the conventional cell.", "The remaining notes are on the crystal's structure and ground state.", "The gap in r²SCAN is typically 20 to 30% too narrow, by our tests."], "values": {"electron_mass_mₑ": 0.87, "electron_masses_by_direction_mₑ": {"at 21° from [101]": 0.6, "across that direction": 1.1}, "electron_density_of_states_mass_mₑ": 0.85, "effective_density_of_conduction_states_at_300_K_per_cm3": 2e+19, "conduction_bottom_at": "Γ", "distance_to_the_next_conduction_band_eV": 0.3, "hole_mass_mₑ": 2.7, "hole_masses_by_direction_mₑ": {"at 8° from the normal to the ab plane": 1.6, "at 8° from a": 3.0, "along b": 8.0}, "hole_density_of_states_mass_mₑ": 4.9, "effective_density_of_valence_states_at_300_K_per_cm3": 2.7e+20, "valence_top_at": "near k = (0.17, 0.94, 0.33)", "distance_to_the_next_valence_band_eV": 0.0}, "structure": {"cell": {"a": 9.185, "b": 15.921, "c": 7.131, "beta": 91.99}, "sites": [["Na", "4a", 0, 0.0705, 0], ["Na", "4a", 0.0916, 0.2324, 0.6922], ["Na", "4a", 0.0933, 0.4271, 0.5472], ["Na", "4a", 0.3002, 0.3595, 0.0231], ["Ca", "4a", 0.291, 0.0277, 0.6908], ["Ca", "4a", 0.4996, 0.2354, 0.6995], ["Ti", "4a", 0.2988, 0.1667, 0.3041], ["P", "4a", 0.0026, 0.4071, 0.933], ["P", "4a", 0.0849, 0.094, 0.3955], ["P", "4a", 0.2913, 0.306, 0.4122], ["P", "4a", 0.3009, 0.161, 0.9698]], "relaxed_in": "r²SCAN", "starting_structure": "a guess, made by putting other elements into another crystal's structure, and relaxing or resizing it with learned potentials"}, "ground_state": {"method": "r²SCAN", "program": "dft", "energy_above_hull_meV_per_atom": 0, "magnetic_order": "none"}, "run_times": {"this_property": ["r²SCAN single point with band energies, 6 runs (22 atoms, 24 k-points): from 37 s (bands at 39 k-points) to 84 s (bands at 320 k-points) on 16 vCPUs (Intel Xeon), summing to 6.0 min.", "r²SCAN single point with band energies (22 atoms, 24 k-points, bands at 1 k-point): 29 s on 4 vCPUs (Intel Xeon).", "BoltzTraP2, band interpolation and Boltzmann transport (22 atoms, 9 bands, 669 irreducible k-points): 18 s on 4 vCPUs (Intel Xeon).", "Together these used 1.7 vCPU-hours."]}}